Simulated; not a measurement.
{"subject": "Segregation of Mo to the (10-13)[1-210] symmetric tilt boundary of Ru (hcp)", "series": ["Guests at the (10-13)[1-210] symmetric tilt boundary of Ru (hcp), in which the guest changes", "Mo at the grain boundaries of Ru (hcp), in which the boundary changes", "Mo at the (10-13)[1-210] symmetric tilt boundary of hcp metals, in which the host changes"], "method": "Plane-wave PAW r²SCAN, at a cutoff of 450 eV, with no spin–orbit coupling, zero-point energy or entropy. The periodic cell has 132 sites and one guest for every 0.67 nm² of the boundary, 8.1 Å from its images. Its size is fixed, and its second boundary, whose atoms are held, is 13.5 Å away. The learned potential PET-MAD proposed forms at the boundary from 22 starts. r²SCAN relaxed 7 of those forms, mostly the likeliest to be lowest. The perfect crystal, in a cell of 96 sites, was searched likewise. The starts had the guest both on sites and in holes, and an atom that it replaces goes to the perfect crystal. A guest beside a vacancy wasn't tried, and a large one may lie lower there. Relaxations ran to 0.015 eV/Å, looser than the program's default, on 6 k-points with a Gaussian smearing of 0.25 eV. Each energy is a single point on 30 k-points, at a smearing of 0.15 eV, with a search for lower electronic states, extrapolated to no smearing. In those the program solves a few k-points and interpolates to the rest, which isn't its default, and the search's trials take a coarser mesh. The other cells' meshes are about as dense. The other methods are such single points on r²SCAN's lowest structures, scaled to their own volume of Ru: PBEsol (360 eV, lengths × 0.9954) and RPBE (360 eV, lengths × 1.0116). Neighbours are an element's atoms up to 1.25 times as far as its nearest. A segregation energy is a form's energy less that of the guest's lowest form in the perfect crystal, so a negative one means that the boundary binds it. Whether the guest would dissolve or precipitate isn't tested.", "known_errors": "In our tests on 14 cases in metals, twice the area moved the lowest segregation energy by 0.04 eV on average (6% of the mean size, and at most 0.20 eV), and the change in the work of separation by 0.05 eV on average (5% of the mean size, and at most 0.39 eV). Harder searches on other potentials found a form over 0.05 eV lower, in the bulk or at the boundary, in none of 40 random cases, and on the faces in 1 of 40.", "lab_check": "This sort missed its lab check, of segregation energies in metals. Differences between guests' enthalpies in one metal were off by 0.43 eV, or 139% of their measured size. The median of three of our higher-energy boundaries stood for a polycrystal. Ours is the lowest site's energy at 0 K, while a measurement is made hot, and averages over many sites.", "clean_boundary": {"method": "r²SCAN", "crystal": "hcp", "disorientation_deg": 62.47, "energy_J_m2": 0.772, "excess_volume_A": 0.11, "work_of_separation_J_m2": 5.85, "roomiest_hole_radius_A": 2.06, "roomiest_hole_radius_in_the_bulk_A": 1.89, "repeat_in_coincidence_cells": 1, "found_by": "A search of 1,768 trials on interatomic potentials, ranked by the learned PET-MAD, varied the grains' slide, the boundary's number of atoms and its repeat, at the crystal's composition. r²SCAN relaxed the lowest candidates, and this is the lowest of those that ended soundly, or the simplest that ties with it."}, "in_the_perfect_crystal": [{"form": "in place of Ru", "r²SCAN": {"site_without_the_guest": {"neighbours": "12 Ru at a mean 2.67 Å", "Voronoi_volume_A3": 13.5}, "guest_to_neighbours_A": {"Ru": [2.65, 2.65, 2.65, 2.65, 2.65, 2.65, 2.72, 2.72, 2.72, 2.72, 2.72, 2.72]}, "guest_Voronoi_volume_A3": 13.7, "largest_move_of_the_host_A": 0.02, "guest_Bader_charge_e": 0.85}}], "at_the_boundary": [{"form": "in place of Ru, on the plane (the roomiest site)", "such_places_per_nm2": 4.5, "r²SCAN": {"site_without_the_guest": {"neighbours": "12 Ru at a mean 2.73 Å", "Voronoi_volume_A3": 14.6}, "guest_to_neighbours_A": {"Ru": [2.72, 2.72, 2.73, 2.73, 2.73, 2.73, 2.75, 2.75, 2.75, 2.75, 2.75, 2.75]}, "guest_Voronoi_volume_A3": 14.8, "largest_move_of_the_host_A": 0.02, "guest_Bader_charge_e": 0.84, "segregation_energy_eV": -0.27}}, {"form": "in place of Ru, 1.3 Å from the plane", "such_places_per_nm2": 9.0, "r²SCAN": {"site_without_the_guest": {"neighbours": "12 Ru at a mean 2.69 Å", "Voronoi_volume_A3": 13.7}, "guest_to_neighbours_A": {"Ru": [2.6, 2.65, 2.66, 2.66, 2.66, 2.67, 2.71, 2.71, 2.72, 2.72, 2.79, 2.8]}, "guest_Voronoi_volume_A3": 13.8, "largest_move_of_the_host_A": 0.02, "guest_Bader_charge_e": 0.86, "segregation_energy_eV": -0.15}}, {"form": "in place of Ru, 2.3 Å from the plane", "such_places_per_nm2": 9.0, "r²SCAN": {"site_without_the_guest": {"neighbours": "12 Ru at a mean 2.69 Å", "Voronoi_volume_A3": 13.7}, "guest_to_neighbours_A": {"Ru": [2.59, 2.66, 2.66, 2.7, 2.7, 2.71, 2.71, 2.71, 2.73, 2.73, 2.74, 2.74]}, "guest_Voronoi_volume_A3": 13.9, "largest_move_of_the_host_A": 0.02, "guest_Bader_charge_e": 0.83, "segregation_energy_eV": -0.08}}, {"form": "in place of Ru, 3.6 Å from the plane", "such_places_per_nm2": 9.0, "r²SCAN": {"site_without_the_guest": {"neighbours": "12 Ru at a mean 2.68 Å", "Voronoi_volume_A3": 13.6}, "guest_to_neighbours_A": {"Ru": [2.63, 2.64, 2.64, 2.66, 2.66, 2.68, 2.71, 2.71, 2.73, 2.73, 2.74, 2.74]}, "guest_Voronoi_volume_A3": 13.7, "largest_move_of_the_host_A": 0.02, "guest_Bader_charge_e": 0.85, "segregation_energy_eV": -0.04}}, {"form": "in place of Ru, 1.3 Å from the plane", "such_places_per_nm2": 9.0, "r²SCAN": {"site_without_the_guest": {"neighbours": "11 Ru at a mean 2.65 Å", "Voronoi_volume_A3": 13.8}, "guest_to_neighbours_A": {"Ru": [2.49, 2.61, 2.64, 2.64, 2.65, 2.66, 2.71, 2.71, 2.74, 2.74, 2.75]}, "guest_Voronoi_volume_A3": 14.0, "largest_move_of_the_host_A": 0.03, "guest_Bader_charge_e": 0.83, "segregation_energy_eV": -0.03}}, {"form": "in place of Ru, 2.6 Å from the plane", "such_places_per_nm2": 9.0, "r²SCAN": {"site_without_the_guest": {"neighbours": "12 Ru at a mean 2.67 Å", "Voronoi_volume_A3": 13.5}, "guest_to_neighbours_A": {"Ru": [2.6, 2.6, 2.64, 2.64, 2.64, 2.65, 2.71, 2.71, 2.73, 2.73, 2.79, 2.79]}, "guest_Voronoi_volume_A3": 13.7, "largest_move_of_the_host_A": 0.03, "guest_Bader_charge_e": 0.86, "segregation_energy_eV": -0.01}}, {"form": "in place of Ru, on the plane (the tightest site)", "such_places_per_nm2": 4.5, "r²SCAN": {"site_without_the_guest": {"neighbours": "12 Ru at a mean 2.67 Å", "Voronoi_volume_A3": 13.4}, "guest_to_neighbours_A": {"Ru": [2.63, 2.63, 2.63, 2.63, 2.63, 2.63, 2.72, 2.72, 2.73, 2.73, 2.73, 2.73]}, "guest_Voronoi_volume_A3": 13.6, "largest_move_of_the_host_A": 0.02, "guest_Bader_charge_e": 0.82, "segregation_energy_eV": 0.09}}], "lowest_form": {"segregation_energy_eV": {"r²SCAN": -0.27, "PBEsol": -0.28, "RPBE": -0.23}, "agreement": "The methods agree on the sign. In r²SCAN, PBEsol and RPBE the boundary binds the guest. They span 0.05 eV, or 18% of the largest."}, "cohesion": {"method": "The cell is parted at the weakest cut that was found for the clean boundary (others may be as weak) by 13 Å of vacuum, with a dipole correction, and relaxed. The change in the work of separation is the guest's energy on the faces less that in its lowest form at the boundary (Rice and Wang's measure), so a positive one strengthens it and a negative one embrittles it. This is ideal brittle parting, with no plasticity, and it matters only as far as the guest gathers there. r²SCAN relaxed 5 of the potential's forms on the faces.", "lab_check": "This sort passed its lab check, of the sign of a guest's effect on cohesion in metals. Most of those measurements are loose, and the size of the change is unchecked.", "doubts": ["Some of these results are doubtful; see the notes after them."], "with_the_guest_in_its_lowest_form_on_or_just_under_either_face": {"form": "in place of Ru, 1.2 Å beneath the outermost plane of a face", "r²SCAN": {"site_without_the_guest": {"neighbours": "11 Ru at a mean 2.66 Å", "Voronoi_volume_A3": 14.8}, "guest_to_neighbours_A": {"Ru": [2.57, 2.57, 2.58, 2.58, 2.65, 2.69, 2.69, 2.73, 2.73, 2.79, 2.79]}, "guest_Voronoi_volume_A3": 14.8, "largest_move_of_the_host_A": 0.05, "guest_Bader_charge_e": 0.84, "change_in_work_function_eV": -0.03, "segregation_energy_eV": -0.25}, "change_in_work_of_separation_eV_per_guest": {"r²SCAN": 0.02, "PBEsol": 0.03, "RPBE": 0.02}, "at_this_coverage": {"r²SCAN": {"J_m2": 0.0, "percent_of_the_clean_work": 0.1}}, "agreement": "In r²SCAN, PBEsol and RPBE the value is within 0.05 eV of zero."}, "with_the_guest_left_where_that_cut_finds_it": {"form": "in place of Ru, 0.2 Å beneath the outermost plane of a face", "r²SCAN": {"site_without_the_guest": {"neighbours": "7 Ru at a mean 2.61 Å"}, "guest_to_neighbours_A": {"Ru": [2.51, 2.51, 2.57, 2.64, 2.64, 2.71, 2.71]}, "largest_move_of_the_host_A": 0.03, "guest_Bader_charge_e": 0.64, "change_in_work_function_eV": -0.1, "segregation_energy_eV": -0.03}, "change_in_work_of_separation_eV_per_guest": {"r²SCAN": 0.24, "PBEsol": 0.22, "RPBE": 0.28}, "at_this_coverage": {"r²SCAN": {"J_m2": 0.06, "percent_of_the_clean_work": 1.0}}, "agreement": "The methods agree on the sign. In r²SCAN, PBEsol and RPBE it raises the work of this parting, which isn't the easiest. They span 0.06 eV, or 21% of the largest."}, "notes_on_the_results": {"doubts": ["In r²SCAN, on the faces, the cell without the guest is magnetic, which may be an artefact."]}}, "structure": {"about": "The lowest form at the boundary, relaxed in r²SCAN, in Å, from the guest outwards. The boundary is normal to z.", "cell": [[8.112, 0.0, 0.0], [4.056, 8.217, 0.0], [0.0, 0.0, 26.949]], "atoms": "Mo 0.00 0.00 0.00; Ru 2.72 -0.05 0.00; Ru -2.72 -0.05 0.00; Ru -1.35 0.42 2.33; Ru -1.35 0.42 -2.33; Ru 1.36 0.42 2.33; Ru 1.36 0.42 -2.33; Ru 0.00 2.44 -1.26; Ru 0.00 2.44 1.26; Ru -1.34 -1.99 -1.34; Ru -1.34 -1.99 1.34; Ru 1.35 -1.99 -1.34; Ru 1.35 -1.99 1.34; Ru 0.00 -3.81 0.00; Ru -2.69 2.43 -1.26; Ru -2.69 2.43 1.26; Ru 2.70 2.43 1.26; Ru 2.70 2.43 -1.26; Ru 0.00 -1.60 3.57; Ru 0.00 -1.60 -3.57; Ru 0.00 2.16 3.84; Ru 0.00 2.16 -3.84; Ru -2.71 -3.82 0.00; Ru 4.06 0.42 2.32; Ru 4.06 0.42 -2.32; Ru -4.05 -1.99 1.33; Ru -4.05 -1.98 -1.33; Ru -2.70 -1.60 3.58; Ru -2.70 -1.60 -3.58; Ru 2.71 -1.60 3.58; Ru 2.71 -1.60 -3.58; Ru 0.00 -4.04 2.62; Ru 0.00 -4.04 -2.62; Ru -2.70 2.16 3.85; Ru -2.70 2.16 -3.85; Ru 2.71 2.16 3.85; Ru 2.71 2.16 -3.85; Ru -1.35 0.16 -5.01; Ru -1.35 0.16 5.01; Ru 1.35 0.16 -5.01; Ru 1.35 0.16 5.01; Ru -2.70 -4.04 -2.63; Ru -2.70 -4.04 2.63; Ru -1.35 -3.60 4.82; Ru -1.35 -3.60 -4.82; Ru 1.35 -3.60 4.82; Ru 1.36 -3.60 -4.82; Ru 4.06 0.17 5.01; Ru 4.06 0.17 -5.01; Ru 0.00 -1.83 6.23; Ru 0.00 -1.83 -6.23; Ru -5.40 -3.82 0.00; Ru -1.35 2.61 6.03; Ru 1.36 2.61 6.03; Ru -1.35 2.61 -6.04; Ru 1.36 2.61 -6.04; Ru -2.70 -1.83 6.23; Ru -2.70 -1.83 -6.23; Ru 2.71 -1.83 6.23; Ru 2.71 -1.83 -6.23; Ru -5.41 -4.04 -2.63; Ru -5.41 -4.04 2.63; Ru -4.05 -3.61 -4.82; Ru -4.05 -3.61 4.82; Ru 0.00 0.61 7.25; Ru 0.00 0.61 -7.25; Ru 4.06 2.61 6.04; Ru 4.06 2.61 -6.04; Ru -2.70 0.61 7.25; Ru -2.70 0.61 -7.25; Ru 2.71 0.61 7.25; Ru 2.71 0.61 -7.25; Ru -1.35 -3.83 -7.44; Ru -1.35 -3.83 7.44; Ru 1.35 -3.83 -7.44; Ru 1.35 -3.83 7.44; Ru -1.35 -1.38 8.48; Ru 1.36 -1.38 8.48; Ru -1.35 -1.38 -8.48; Ru 1.36 -1.38 -8.48; Ru -1.35 2.38 8.66; Ru 1.35 2.38 8.66; Ru -1.35 2.38 -8.66; Ru 1.35 2.38 -8.66; Ru -4.05 -3.83 -7.44; Ru -4.05 -3.83 7.44; Ru -4.05 -1.38 8.48; Ru -4.05 -1.38 -8.48; Ru 4.06 2.38 8.66; Ru 4.06 2.38 -8.66; Ru 0.00 0.38 9.90; Ru 0.00 0.38 -9.90; Ru 0.00 -3.38 9.64; Ru 0.00 -3.38 -9.64; Ru -2.70 0.38 9.90; Ru -2.70 0.38 -9.90; Ru 2.71 0.38 9.90; Ru 2.71 0.38 -9.90; Ru -2.70 -3.38 9.64; Ru -2.70 -3.38 -9.64; Ru 0.00 2.82 10.86; Ru 0.00 2.82 -10.86; Ru -1.35 -1.64 11.15; Ru 1.35 -1.64 11.15; Ru -1.35 -1.64 -11.15; Ru 1.35 -1.64 -11.15; Ru 2.71 2.82 10.86; Ru 2.71 2.82 -10.86; Ru -5.40 -3.38 9.64; Ru -5.41 -3.38 -9.64; Ru -4.06 -1.64 11.15; Ru -4.06 -1.64 -11.15; Ru -1.35 0.76 12.14; Ru 1.35 0.76 12.14; Ru -1.35 0.76 -12.14; Ru 1.35 0.76 -12.14; Ru 5.41 2.82 10.86; Ru 5.41 2.82 -10.86; Ru 0.00 -3.65 12.22; Ru 0.00 -3.65 -12.22; Ru 4.06 0.76 12.14; Ru 4.06 0.76 -12.14; Ru -2.70 -3.65 12.22; Ru -2.70 -3.65 -12.22; Ru 0.00 -1.17 13.47; Ru 0.00 2.60 13.47; Ru -2.70 -1.17 13.47; Ru 2.71 -1.17 13.47; Ru -5.41 -3.65 12.22; Ru -5.41 -3.65 -12.22; Ru -2.70 2.60 13.47; Ru 2.71 2.60 13.47"}, "run_times": ["relaxations with the learned potential PET-MAD, which propose the guest's sites, 3 runs (96 to 132 atoms): 67 to 136 s each on 16 vCPUs (AMD EPYC).", "r²SCAN relaxation, 14 runs (96 to 132 atoms): 79 to 636 s each on 8 vCPUs (AMD EPYC, Intel Xeon).", "r²SCAN single point, with a search for lower electronic states, in the DFT code, 2 runs (96 atoms): 659 to 853 s each on 8 vCPUs (AMD EPYC).", "PBEsol stresses of the perfect crystal, for its lattice, in the DFT code (2 atoms): 13 s on 16 vCPUs (AMD EPYC).", "PBEsol single point, with a search for lower electronic states, in the DFT code, 2 runs (96 atoms): 295 to 467 s each on 8 vCPUs (AMD EPYC).", "RPBE stresses of the perfect crystal, for its lattice, in the DFT code (2 atoms): 13 s on 16 vCPUs (AMD EPYC).", "RPBE single point, with a search for lower electronic states, in the DFT code, 2 runs (96 atoms): 255 to 448 s each on 8 vCPUs (AMD EPYC).", "r²SCAN single point, with a search for lower electronic states, in the DFT code, 8 runs (132 atoms): 742 to 1,383 s each on 16 vCPUs (AMD EPYC, Intel Xeon).", "PBEsol single point, with a search for lower electronic states, in the DFT code, 5 runs (132 atoms): 21 to 39 s each on one H200.", "RPBE single point, with a search for lower electronic states, in the DFT code, 5 runs (132 atoms): 22 to 37 s each on one H200.", "r²SCAN relaxation, 2 runs (132 atoms): 363 to 377 s each on 16 vCPUs (AMD EPYC).", "r²SCAN relaxation, 4 runs (132 atoms): 13 to 16 s each on one H200.", "r²SCAN single point, with a search for lower electronic states, in the DFT code, 4 runs (132 atoms): 154 to 282 s each on one H200."]}